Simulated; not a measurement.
{"property": "ideal strength in uniaxial strain", "host": "SiC", "host_structure": "zinc-blende", "load": "uniaxial strain normal to (1 1 1)", "series": ["Ideal strengths of zinc-blende SiC", "The ideal strength of zinc-blende crystals in uniaxial strain normal to (1 1 1)"], "definition": "The crystal is stretched along z, the normal to (1 1 1), with that plane's lattice held, as in a film on a rigid substrate. Its atoms relax, and its planes may slide. The x axis is along [1 -1 0]. The ideal strength is the first peak of the true stress against the engineering strain, along a path that keeps the cell's periodicity and the symmetry that the load leaves. It is an upper bound for a crystal with no defects, and real ones usually fail far below it.", "method": "r²SCAN, PBEsol and RPBE each relaxed the crystal and followed its own path, in VASP 6.6.1 (a patched build), in a cell of 2 atoms with 13,824 k-points and Gaussian smearing of 0.1 eV. All values are from plane waves to 600 eV and the PAW datasets Si and C_GW_new. Stresses were corrected for the basis's Pulay stress. An optimiser of ours relaxed whatever the load's symmetry leaves free, until what was left should change the stress by about 1% or 0.02 GPa, though a point, even the peak, can be some 6% high where the crystal is about to give way. The highest point was then nudged, within that symmetry, and relaxed again more tightly. A fall of under 2% or 0.03 GPa isn't counted as a peak. The peak is the highest calculated point, so its strain can be off by half a step, and its stress can be about 2% low. HSE06 is a single point at r²SCAN's peak, on 343 k-points. Its stress is the slope of its energy along that path, with r²SCAN's change to the finer mesh added, so it only estimates its own peak. The runs had no spin. r²SCAN's path was tested near its highest stress, and further back if it was unstable there. The test took the phonons by finite displacements (Phonopy), at the 16 wavevectors of a supercell of 32 atoms with 108 k-points, and long waves in every direction from the elastic constants under that stress. It misses instabilities at other wavevectors, and any that has healed by that strain. Wavevectors are in the conventional cell's reciprocal vectors. Gaps are those on the k-mesh. There is no spin–orbit coupling, zero-point motion or temperature.", "known_errors": "Values of this sort haven't been checked against measurements. In a sample of cases, a finer k-mesh with less smearing moved most peaks by under 1%, but several metals' by up to 7%. Where a curve pauses, the mesh can also decide whether that pause counts as the first peak, and so change the value severalfold. Single points in a second code, our DFT code, on the same structures gave most peak stresses within 2%, and all over 1 GPa within 6%. Where PBEsol's peak was estimated in the same way as HSE06's, as a test, it missed that functional's own by 1% at the median, but by over 10% in a few cases.", "peak_stress_GPa": {"r2SCAN": 47.7, "PBEsol": 47.4, "RPBE": 42.5, "HSE06": 50.5}, "agreement": "The methods span 8 GPa, or 17% of their mean size.", "strain_at_the_peak_percent": {"r2SCAN": 15.0, "PBEsol": 15.0, "RPBE": 15.0}, "how_the_path_ends": {"r2SCAN, PBEsol and RPBE": "The stress passes through a smooth peak."}, "earlier_instability": "In r²SCAN no tested phonon or long wave is clearly unstable at a strain of 12.0%, where the stress is 96% of its highest.", "peak_stress_over_modulus_under_this_load_r2SCAN": 0.083, "unstrained_crystal": {"space_group": "F-43m (216)", "conventional_cell_to_which_the_indices_refer": {"r2SCAN": {"a_ang": 4.355}, "PBEsol": {"a_ang": 4.359}, "RPBE": {"a_ang": 4.399}}, "modulus_under_this_load_from_the_elastic_constants_r2SCAN_GPa": 578, "the_same_from_a_parabola_through_the_path's_first_three_points_r2SCAN_GPa": 577, "structure_r2SCAN": {"cell_ang": [[-1.54, -0.889, 2.514], [1.54, -0.889, 2.514], [0.0, 1.778, 2.514]], "atoms_ang": ["Si 0.000 0.000 0.000", "C 0.000 0.000 1.886"]}}, "path_r2SCAN": {"columns": ["strain_percent", "stress_GPa", "energy_meV_per_atom", "volume_change_percent", "the_Si–C_bond_that_stretches_most_ang", "gap_eV"], "rows": ["0.0 | 0.0 | 0.0 | 0.0 | 1.886 | 1.72", "1.2 | 6.72 | 2.6 | 1.2 | 1.903 | 1.69", "3.0 | 16.0 | 15.8 | 3.0 | 1.932 | 1.63", "6.0 | 29.3 | 60.0 | 6.0 | 1.987 | 1.54", "9.0 | 39.4 | 126.8 | 9.0 | 2.051 | 1.47", "12.0 | 45.9 | 209.6 | 12.0 | 2.128 | 1.46", "15.0 | 47.7 | 300.7 | 15.0 | 2.226 | 1.56", "16.5 | 47.2 | 346.6 | 16.5 | 2.279 | 1.64", "18.0 | 45.4 | 391.0 | 18.0 | 2.338 | 1.75"]}, "tests_of_stability_r2SCAN": {"columns": ["strain_percent", "lowest_phonon", "stiffness_of_the_softest_long_wave_GPa"], "rows": ["12.0 | 8.31 THz at q = (0, 0.5, -0.5) | 105.1"]}, "path_PBEsol_strain_percent_and_stress_GPa": "0.0 0.03; 1.2 6.39; 3.0 15.3; 6.0 28.0; 9.0 38.0; 12.0 44.7; 15.0 47.4; 18.0 46.3", "path_RPBE_strain_percent_and_stress_GPa": "0.0 0.0; 1.2 6.06; 3.0 14.4; 6.0 26.3; 9.0 35.3; 12.0 41.0; 15.0 42.5; 16.5 41.8; 18.0 39.4", "at_the_highest_stress_r2SCAN": {"space_group": "R3m (160)", "stresses_xx_yy_zz_yz_xz_xy_GPa_tension_positive": [2.49, 2.49, 47.7, 0.0, 0.0, 0.0], "bonds_in_the_cell_with_their_lengths_unstrained_and_here_ang": ["1 Si–C: 1.89 to 2.23", "3 Si–C: 1.89 to 1.90"], "structure": {"cell_ang": [[-1.54, -0.889, 2.891], [1.54, -0.889, 2.891], [0.0, 1.778, 2.891]], "atoms_ang": ["Si 0.000 0.000 -0.029", "C 0.000 0.000 2.197"]}}, "gaps_there_on_HSE06's_mesh_eV": {"HSE06": 2.36, "r2SCAN": 1.8}, "run_times": ["r²SCAN relaxation of the crystal, in VASP (2 atoms): 84 s on 16 vCPUs (Intel Xeon).", "r²SCAN relaxations along the path, in VASP (2 atoms): 513 s on 16 vCPUs (Intel Xeon).", "HSE06 single point at the peak, in VASP (2 atoms): 72 s on 32 vCPUs (AMD EPYC).", "r²SCAN single point at the peak, in VASP (2 atoms): 13 s on 16 vCPUs (AMD EPYC).", "r²SCAN phonons and stiffness of the unstrained crystal, in VASP (32 atoms): 985 s on 32 vCPUs (AMD EPYC).", "r²SCAN phonons and stiffness of the strained crystal, in VASP (32 atoms): 1,870 s on 32 vCPUs (AMD EPYC).", "PBEsol relaxation of the crystal, in VASP (2 atoms): 13 s on 16 vCPUs (AMD EPYC).", "PBEsol relaxations along the path, in VASP (2 atoms): 258 s on 16 vCPUs (AMD EPYC).", "RPBE relaxation of the crystal, in VASP (2 atoms): 18 s on 16 vCPUs (AMD EPYC).", "RPBE relaxations along the path, in VASP (2 atoms): 319 s on 16 vCPUs (AMD EPYC)."]}